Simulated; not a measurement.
{"series": "Paramagnetic O as an interstitial, at the charge -1, with S = 1/2", "what_changes": "the host or the site, and with them perhaps the atom that holds the spin", "about": "These values are gathered from the members' own records, and the series may have further members that aren't given here. A pair of members is compared in the methods that have both. The methods disagree on it if two put it in opposite orders, each by more than any stated margin, and it's otherwise too close to tell if one is within that margin. Signs are counted likewise. A percentage is null where the mean size is within the margin. Agreement between methods doesn't show that they're right.", "quantities": [{"quantity": "the isotropic hyperfine coupling of ¹⁷O, in MHz", "methods_and_checks": ["These are calculated by DFT in VASP, in HSE06, a dielectric-dependent PBE0, r²SCAN and PBEsol, all at HSE06's static structure, with no spin–orbit coupling. Even in the hybrids, a small isotropic part can be off by tens of per cent or more for that reason, as each record's tests on radicals show. Each cell has one k-point. For the same spin density a coupling goes as 1/S. Against measured couplings, HSE06's median error in size was 7% for nuclei other than transition-metal guests' own, which passed our check, and 39% for those, which missed it: d³ and d⁵ ions were too small, and the d⁷ and d⁸ ions of Co, Ni and Cu too large."], "members": [{"member": "O_i(-1) in 4H-SiC", "note": "never the lowest charge; its spin is spread widely", "HSE06": -41.5, "DD-PBE0": -40.8, "r²SCAN": -39.8, "PBEsol": -38.7}, {"member": "O_i(-1) in wurtzite AlN", "note": "never the lowest charge", "HSE06": -94.8, "DD-PBE0": -93.8, "r²SCAN": -102.0, "PBEsol": -78.4}, {"member": "O_i(-1) in wurtzite GaN", "note": "never the lowest charge", "HSE06": -85.1, "DD-PBE0": -80.4, "r²SCAN": -93.1, "PBEsol": -70.4}, {"member": "O_i(-1) in β-Si₃N₄", "note": "never the lowest charge", "HSE06": -44.0, "DD-PBE0": -43.3, "r²SCAN": -90.0}]}, {"quantity": "the net spin in the space that is nearer to the guest than to any other atom, in electrons", "methods_and_checks": ["These are calculated by DFT in VASP, in HSE06, a dielectric-dependent PBE0, r²SCAN and PBEsol, all at HSE06's static structure, with no spin–orbit coupling. Even in the hybrids, a small isotropic part can be off by tens of per cent or more for that reason, as each record's tests on radicals show. Each cell has one k-point. For the same spin density a coupling goes as 1/S. Against measured couplings, HSE06's median error in size was 7% for nuclei other than transition-metal guests' own, which passed our check, and 39% for those, which missed it: d³ and d⁵ ions were too small, and the d⁷ and d⁸ ions of Co, Ni and Cu too large."], "members": [{"member": "O_i(-1) in 4H-SiC", "note": "never the lowest charge; its spin is spread widely", "HSE06": 0.01, "DD-PBE0": 0.01, "r²SCAN": 0.009, "PBEsol": 0.01}, {"member": "O_i(-1) in wurtzite AlN", "note": "never the lowest charge", "HSE06": 0.238, "DD-PBE0": 0.238, "r²SCAN": 0.237, "PBEsol": 0.244}, {"member": "O_i(-1) in wurtzite GaN", "note": "never the lowest charge", "HSE06": 0.268, "DD-PBE0": 0.27, "r²SCAN": 0.264, "PBEsol": 0.276}, {"member": "O_i(-1) in β-Si₃N₄", "note": "never the lowest charge", "HSE06": 0.762, "DD-PBE0": 0.763, "r²SCAN": 0.733, "PBEsol": 0.668}], "agreement": {"margin": 0.02, "all methods": {"on_each_member's_sign": {"agree": 3, "disagree": 0, "too_close_to_tell": 1}, "on_each_pair's_order": {"agree": 6, "disagree": 0}}, "DD-PBE0 against HSE06": {"on_each_member's_sign": {"agree": 3, "disagree": 0, "too_close_to_tell": 1}, "on_each_pair's_order": {"agree": 6, "disagree": 0}, "mean_difference": 0.00075, "mean_absolute_difference_as_percent_of_the_mean_size": 0.2, "mean_absolute_difference_in_changes_between_members_as_percent_of_their_mean_size": 0.3}, "r²SCAN against HSE06": {"on_each_member's_sign": {"agree": 3, "disagree": 0, "too_close_to_tell": 1}, "on_each_pair's_order": {"agree": 6, "disagree": 0}, "mean_difference": -0.00875, "mean_absolute_difference_as_percent_of_the_mean_size": 2.7, "mean_absolute_difference_in_changes_between_members_as_percent_of_their_mean_size": 3.8}, "PBEsol against HSE06": {"on_each_member's_sign": {"agree": 3, "disagree": 0, "too_close_to_tell": 1}, "on_each_pair's_order": {"agree": 6, "disagree": 0}, "mean_difference": -0.02, "mean_absolute_difference_as_percent_of_the_mean_size": 8.5, "mean_absolute_difference_in_changes_between_members_as_percent_of_their_mean_size": 13.6}}}]}